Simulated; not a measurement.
{"material": "P6₃/mmc Ti₂GaN(0001) on C2/c LaNbO₄(010)", "family": "metals on semiconductors and insulators", "design": {"substrate": "LaNbO4", "film": "Ti2GaN", "fit": 1}, "method": "One abrupt interface between two stoichiometric slabs in vacuum, at 0 K, with the film strained to the substrate. Indices are on the axes of each space group's standard setting. Each crystal was relaxed beforehand in r²SCAN+rVV10 in VASP. The learned potential PET-MAD ranked its faces and endings, and with D3 chose the arrangement, and but for magnetic metals and some other magnets set the film's thinning and inner displacements and each slab's far face, which DFT holds as they are. r²SCAN+rVV10 in our DFT code (PAW, 480 eV, dipole correction) relaxed up to 6 Å on each side of the interface, and the same atoms of each slab alone, for up to three pairs of endings. The values are those of the pair with the highest work of separation less the cost of its two cuts, which is the potential's less what the bare slabs gain in DFT. Band edges are those of the unstrained bulk crystals in HSE06, plus any spin–orbit shift from r²SCAN in VASP, lined up by the atoms' potentials in each slab's middle, and followed to the interface along any field there.", "check_against_measurements": {"summary": "The barriers were compared with published measurements on 249 pairs, whatever face was measured and with a pair's two barriers related by its measured gap, and were 0.45 eV off for electrons and 0.53 for holes (root mean square), with the largest misses on wide gaps. Their differences between two substrates under one metal beat predicting none, though for electrons only narrowly without the gaps of over 5 eV, but those between two metals on one substrate didn't: they were 0.44 eV off against 0.38, though 70% of those measured at 0.2 eV or more had the right sign. The works were compared with those of 62 pairs, mostly from liquid drops on ceramics or glass and then raised by 28% (the median by which the solid metals' calculated surface energies exceed their liquids' measured surface tensions), and were 0.76 J/m² too high on average, most of all on nitrides, SiC and diamond, and their differences were worse than predicting none (1.04 against 0.54 J/m²). The dipole is unchecked. Where two metals' barriers were calculated to differ by 0.65 eV or more, the measured difference was typically a third of that, so a ranking of metals is the calculation's, and may not hold in real contacts. The 25 electron barriers that were calculated at 0.6 eV or less, with 1.5 eV or more for holes, were 0.5 eV too low on average. About a fifth of the library was added after this comparison: most of its magnets, ordered alloys and semimetals, every crystal of over 24 atoms, and those with Pr, Nd or a noble gas. Eleven electron barriers with those metals, seven of them Cr's, were then 0.77 eV off, or 0.43 without Cr on BN, which was 2.2 eV too low. Three more were stopped unfinished.", "properties": {"electron barrier": {"bar": "missed, with an error in a change of substrate of 0.63 eV, against a bar of 0.40 and 1.31 for predicting no change", "least_change_taken_as_resolved": "0.65 eV"}, "hole barrier": {"bar": "missed, with an error in a change of substrate of 0.80 eV, against a bar of 0.40 and 1.71 for predicting no change", "least_change_taken_as_resolved": "0.8 eV"}}, "failed": {"a barrier's change between two metals on one substrate": "an error of 0.44 eV, against a bar of 0.40 and 0.38 for predicting no change", "work of separation": "an error in a change of 1.04 J/m², against a bar of 0.45 and 0.54 for predicting no change"}}, "known_limit": "Against measurements of liquid metals on crystals with a gap, this method's works of separation did worse than predicting no change. They are those of ideal, clean faces, and can be many times the measured ones, above all on diamond, SiC and nitrides. Our DFT code often warns that a k-mesh, which is shifted off Γ, lacks the crystal's symmetry. For 107 bulk crystals with that warning, the HSE06 gaps were within 0.1 eV of VASP's. Its effect on the slabs is untested.", "warnings": ["Nothing tests how far the two crystals would react in time, or whether this interface could be grown. Other faces, endings or oxygen contents can give very different values."], "substrate": {"formula": "LaNbO4", "space_group": "C2/c", "lattice_lengths_A": [7.321, 11.467, 5.193], "face": "(010)", "cells_in_the_ending": 1, "outer_planes_before_relaxing": "O₂, La at 0.9 Å, Nb at 1.2 Å, O₂ at 2.0 Å", "on_the_relaxed_bare_face": "each element's outermost atom lies at a depth of 0.0 Å for O, 0.9 Å for La and 1.1 Å for Nb", "hse06_gap_eV": 5.26, "r2scan_rvv10_gap_without_spin_orbit_coupling_eV": 4.21, "spin_orbit_coupling_included": true, "bare_ionisation_energy_eV": 7.89, "bare_electron_affinity_eV": 2.63}, "film": {"formula": "Ti2GaN", "space_group": "P6_3/mmc", "lattice_lengths_A": [2.993, 2.993, 13.243], "face": "(0001)", "cells_in_the_ending": 1, "outer_planes_before_relaxing": "Ti, N at 1.2 Å, Ti at 2.3 Å", "on_the_relaxed_bare_face": "each element's outermost atom lies at a depth of 0.0 Å for Ti, 1.1 Å for N and 4.4 Å for Ga", "note": "The lattice lengths are the unstrained crystal's, and the bare levels the strained film's.", "bare_work_function_eV": 4.89}, "fit": "11 cells of Ti₂GaN(0001) on 3 of LaNbO₄(010), with [1-100] along [001], in 86.3 Å² and 232 atoms; the film is strained by +4.9% and −3.5% in the plane and −0.4% along its normal", "values": {"electron_barrier_eV": 0.87, "hole_barrier_eV": 4.39, "work_of_separation_J_per_m2": 2.26, "shortest_distance_across_A": 2.05, "interface_dipole_eV": 1.39}, "standard_errors": {}, "definitions": {"electron_barrier_eV": "The substrate's conduction edge less the Fermi level.", "hole_barrier_eV": "The Fermi level less the substrate's valence edge.", "work_of_separation_J_per_m2": "The energy to part the interface into two relaxed slabs, with the film still strained.", "shortest_distance_across_A": "The shortest distance between an atom of the substrate and one of the film.", "interface_dipole_eV": "How far joining raises the film's levels against the substrate's, from where a common vacuum level puts them."}, "search": ["the learned potential PET-MAD, with D3's dispersion, relaxed 32 placings of 2 pairs of endings, and has a work of separation of 2.52 J/m² for this one", "LaNbO₄ ends, before relaxing and in one cell of its face, in O₂, La at 0.9 Å, Nb at 1.2 Å, O₂ at 2.0 Å", "Ti₂GaN ends, before relaxing and in one cell of its face, in Ti, N at 1.2 Å, Ti at 2.3 Å"], "other_endings": [], "bonding": "shortest distance across 2.05 Å (Ti–O, the film's atom first); contacts within 1.17 times their covalent radii and 0.7 Å of both atoms' shortest: Ti–O 18.5 per nm² at 2.05–2.25 Å", "structure": {"cell_A": [[5.193, 0.0, 0.0], [1.225, 16.625, 0.0], [0.0, 0.0, 48.0]], "symbols": "O O La Nb O O O O Nb La O O O O La Nb O O O O Nb La O O O O La Nb O O O O Nb La O O O O La Nb O O O O Nb La O O O O La Nb O O O O Nb La O O O O La Nb O O O O Nb La O O O O La Nb O O O O Nb La O O O O La Nb O O O O Nb La O O O O La Nb O O O O Nb La O O O O La Nb O O O O Nb La O O O O La Nb O O O O Nb La O O O O La Nb O O O O Nb La O O Ga Ti N Ti Ga Ti N Ti Ga Ti N Ti Ga Ti N Ti Ga Ti N Ti Ga Ti N Ti Ga Ti N Ti Ga Ti N Ti Ga Ti N Ti Ga Ti N Ti Ga Ti N Ti Ga Ti N Ti Ga Ti N Ti Ga Ti N Ti Ga Ti N Ti Ga Ti N Ti Ga Ti N Ti Ga Ti N Ti Ga Ti N Ti Ga Ti N Ti Ga Ti N Ti Ga Ti N Ti", "substrate_atoms": 144, "positions_from_the_learned_potential_A": [[5.26, 4.47, 6.8], [2.93, 1.09, 6.8], [1.5, 2.78, 7.68], [3.89, 0.01, 7.91], [3.06, 4.28, 8.7], [5.14, 1.27, 8.7], [2.46, 1.34, 9.51], [0.54, 4.21, 9.51], [1.71, 5.54, 10.27], [4.1, 2.77, 10.6], [0.11, 0.82, 11.44], [2.89, 4.72, 11.44], [2.68, 1.94, 12.48], [0.33, 3.6, 12.48], [3.89, 0.0, 13.35], [1.5, 2.77, 13.65], [0.37, 1.46, 14.46], [2.64, 4.08, 14.46], [5.23, 4.08, 15.2], [2.96, 1.46, 15.2], [4.1, 2.77, 16.02], [1.71, 5.54, 16.32], [2.92, 3.6, 17.19], [5.28, 1.94, 17.19], [5.48, 4.71, 18.21], [2.72, 0.83, 18.21], [1.5, 2.77, 19.08], [3.89, 0.0, 19.38], [3.17, 4.23, 20.2], [5.03, 1.31, 20.2], [2.43, 1.31, 20.94], [0.57, 4.23, 20.94], [1.71, 5.54, 21.75], [4.1, 2.77, 22.06], [0.12, 0.83, 22.92], [2.88, 4.71, 22.92], [2.62, 1.94, 23.94], [0.32, 3.57, 23.95], [5.09, 16.6, 24.77], [1.48, 2.75, 25.15], [0.14, 1.57, 26.05], [2.76, 3.99, 25.93], [5.31, 4.11, 26.61], [2.74, 1.49, 26.57], [4.03, 2.74, 27.35], [1.72, 5.56, 27.53], [2.93, 3.85, 28.71], [5.39, 2.65, 28.92], [5.67, 10.01, 6.8], [3.34, 6.63, 6.8], [1.91, 8.32, 7.68], [4.3, 5.55, 7.91], [3.47, 9.82, 8.7], [5.55, 6.81, 8.7], [2.87, 6.88, 9.51], [0.95, 9.75, 9.51], [2.11, 11.09, 10.27], [4.51, 8.32, 10.6], [0.52, 6.36, 11.44], [3.3, 10.26, 11.44], [3.09, 7.48, 12.48], [0.73, 9.14, 12.48], [4.3, 5.54, 13.35], [1.91, 8.31, 13.65], [0.78, 7.0, 14.46], [3.05, 9.62, 14.46], [5.64, 9.62, 15.2], [3.37, 7.0, 15.2], [4.51, 8.31, 16.02], [2.11, 11.08, 16.32], [3.33, 9.14, 17.19], [5.68, 7.48, 17.19], [5.89, 10.25, 18.21], [3.13, 6.37, 18.21], [1.91, 8.31, 19.08], [4.3, 5.54, 19.38], [3.58, 9.77, 20.2], [5.44, 6.85, 20.2], [2.84, 6.85, 20.94], [0.98, 9.77, 20.94], [2.11, 11.08, 21.75], [4.51, 8.31, 22.06], [0.53, 6.37, 22.92], [3.29, 10.25, 22.92], [3.11, 7.5, 23.98], [0.8, 9.16, 23.91], [4.32, 5.55, 24.77], [1.94, 8.37, 25.13], [0.71, 7.12, 25.93], [3.34, 9.52, 25.97], [0.73, 9.63, 26.54], [3.38, 6.97, 26.74], [4.59, 8.43, 27.41], [2.3, 11.06, 27.56], [3.06, 8.84, 28.8], [5.68, 7.29, 28.82], [6.08, 15.55, 6.8], [3.75, 12.17, 6.8], [2.32, 13.86, 7.68], [4.71, 11.09, 7.91], [3.88, 15.36, 8.7], [5.96, 12.35, 8.7], [3.28, 12.42, 9.51], [1.36, 15.29, 9.51], [1.3, 0.0, 10.27], [4.92, 13.86, 10.6], [0.93, 11.91, 11.44], [3.7, 15.8, 11.44], [3.5, 13.03, 12.48], [1.14, 14.68, 12.48], [4.71, 11.08, 13.35], [2.32, 13.85, 13.65], [1.18, 12.54, 14.46], [3.45, 15.16, 14.46], [6.05, 15.16, 15.2], [3.78, 12.54, 15.2], [4.92, 13.85, 16.02], [2.52, 16.63, 16.32], [3.74, 14.68, 17.19], [6.09, 13.03, 17.19], [6.3, 15.8, 18.21], [3.53, 11.91, 18.21], [2.32, 13.85, 19.08], [4.71, 11.08, 19.38], [3.98, 15.32, 20.2], [5.85, 12.39, 20.2], [3.25, 12.39, 20.94], [1.39, 15.32, 20.94], [2.52, 16.63, 21.75], [4.92, 13.85, 22.06], [0.94, 11.91, 22.92], [3.7, 15.8, 22.92], [3.46, 13.03, 23.97], [6.25, 14.6, 24.0], [4.78, 11.12, 24.77], [2.31, 13.88, 25.15], [1.15, 12.55, 26.07], [3.3, 15.36, 25.74], [6.03, 15.09, 26.79], [3.75, 12.7, 26.65], [5.16, 13.51, 27.69], [2.43, 16.62, 27.54], [4.19, 14.9, 28.94], [1.74, 13.36, 28.94], [1.56, 16.39, 41.2], [4.54, 1.26, 39.05], [5.02, 16.36, 37.91], [1.56, 16.36, 36.76], [4.54, 1.22, 34.63], [1.58, 16.35, 32.5], [5.06, 16.35, 31.4], [4.61, 1.25, 30.24], [2.8, 1.28, 41.2], [1.82, 2.77, 39.05], [1.07, 1.25, 37.91], [2.8, 1.24, 36.76], [1.82, 2.73, 34.63], [2.84, 1.25, 32.5], [1.12, 1.23, 31.37], [1.88, 2.68, 30.12], [2.55, 4.3, 41.2], [1.57, 5.79, 39.05], [0.82, 4.27, 37.91], [2.55, 4.27, 36.76], [1.57, 5.76, 34.63], [2.56, 4.26, 32.44], [0.85, 4.27, 31.32], [1.42, 5.97, 30.37], [5.27, 2.79, 41.2], [4.29, 4.28, 39.05], [3.55, 2.76, 37.91], [5.28, 2.76, 36.76], [4.29, 4.24, 34.63], [5.32, 2.76, 32.48], [3.59, 2.74, 31.33], [4.33, 4.2, 30.18], [2.3, 7.32, 41.2], [1.32, 8.81, 39.05], [0.58, 7.29, 37.91], [2.31, 7.29, 36.76], [1.32, 8.78, 34.63], [2.31, 7.3, 32.52], [5.71, 7.38, 31.44], [1.34, 8.78, 30.11], [5.02, 5.81, 41.2], [4.04, 7.3, 39.05], [3.3, 5.78, 37.91], [5.03, 5.78, 36.76], [4.05, 7.27, 34.63], [4.98, 5.78, 32.49], [3.27, 5.79, 31.29], [4.01, 7.39, 30.15], [2.05, 10.35, 41.2], [1.07, 11.84, 39.05], [5.52, 10.32, 37.91], [2.06, 10.31, 36.76], [1.07, 11.8, 34.63], [2.04, 10.33, 32.48], [5.51, 10.32, 31.36], [0.97, 11.89, 30.23], [4.78, 8.83, 41.2], [3.79, 10.32, 39.05], [3.05, 8.81, 37.91], [4.78, 8.8, 36.76], [3.8, 10.29, 34.63], [4.77, 8.83, 32.52], [3.03, 8.83, 31.42], [3.82, 10.27, 30.18], [1.81, 13.37, 41.2], [6.01, 14.86, 39.05], [5.27, 13.34, 37.91], [1.81, 13.33, 36.76], [6.02, 14.82, 34.63], [1.81, 13.33, 32.51], [5.24, 13.36, 31.37], [5.98, 14.81, 30.19], [4.53, 11.86, 41.2], [3.54, 13.35, 39.05], [2.8, 11.83, 37.91], [4.53, 11.82, 36.76], [3.55, 13.31, 34.63], [4.5, 11.83, 32.5], [2.78, 11.82, 31.35], [3.47, 13.32, 30.15], [4.28, 14.88, 41.2], [3.29, 16.37, 39.05], [2.55, 14.85, 37.91], [4.28, 14.85, 36.76], [3.3, 16.34, 34.63], [4.28, 14.82, 32.52], [2.54, 14.83, 31.38], [3.4, 16.27, 30.3]], "relaxed_positions_A": [[5.26, 4.47, 6.8], [2.93, 1.09, 6.8], [1.5, 2.78, 7.68], [3.89, 0.01, 7.91], [3.06, 4.28, 8.7], [5.14, 1.27, 8.7], [2.46, 1.34, 9.51], [0.54, 4.21, 9.51], [1.71, 5.54, 10.27], [4.1, 2.77, 10.6], [0.11, 0.82, 11.44], [2.89, 4.72, 11.44], [2.68, 1.94, 12.48], [0.33, 3.6, 12.48], [3.89, 0.0, 13.35], [1.5, 2.77, 13.65], [0.37, 1.46, 14.46], [2.64, 4.08, 14.46], [5.23, 4.08, 15.2], [2.96, 1.46, 15.2], [4.1, 2.77, 16.02], [1.71, 5.54, 16.32], [2.92, 3.6, 17.19], [5.28, 1.94, 17.19], [5.48, 4.71, 18.21], [2.72, 0.83, 18.21], [1.5, 2.77, 19.08], [3.89, 0.0, 19.38], [3.17, 4.23, 20.2], [5.03, 1.31, 20.2], [2.43, 1.31, 20.94], [0.57, 4.23, 20.94], [1.71, 5.54, 21.75], [4.1, 2.77, 22.06], [0.12, 0.83, 22.92], [2.88, 4.71, 22.92], [2.64, 1.93, 23.94], [0.36, 3.59, 23.94], [5.07, 16.59, 24.81], [1.51, 2.76, 25.16], [0.15, 1.54, 25.96], [2.84, 4.0, 25.93], [5.45, 4.02, 26.6], [2.74, 1.52, 26.59], [4.08, 2.8, 27.34], [1.82, 5.55, 27.58], [2.85, 3.46, 28.73], [5.25, 2.24, 28.85], [5.67, 10.01, 6.8], [3.34, 6.63, 6.8], [1.91, 8.32, 7.68], [4.3, 5.55, 7.91], [3.47, 9.82, 8.7], [5.55, 6.81, 8.7], [2.87, 6.88, 9.51], [0.95, 9.75, 9.51], [2.11, 11.09, 10.27], [4.51, 8.32, 10.6], [0.52, 6.36, 11.44], [3.3, 10.26, 11.44], [3.09, 7.48, 12.48], [0.73, 9.14, 12.48], [4.3, 5.54, 13.35], [1.91, 8.31, 13.65], [0.78, 7.0, 14.46], [3.05, 9.62, 14.46], [5.64, 9.62, 15.2], [3.37, 7.0, 15.2], [4.51, 8.31, 16.02], [2.11, 11.08, 16.32], [3.33, 9.14, 17.19], [5.68, 7.48, 17.19], [5.89, 10.25, 18.21], [3.13, 6.37, 18.21], [1.91, 8.31, 19.08], [4.3, 5.54, 19.38], [3.58, 9.77, 20.2], [5.44, 6.85, 20.2], [2.84, 6.85, 20.94], [0.98, 9.77, 20.94], [2.11, 11.08, 21.75], [4.51, 8.31, 22.06], [0.53, 6.37, 22.92], [3.29, 10.25, 22.92], [3.21, 7.56, 23.98], [0.78, 9.19, 23.93], [4.37, 5.57, 24.8], [1.94, 8.35, 25.1], [1.11, 6.8, 25.69], [3.27, 9.5, 26.05], [0.7, 9.37, 26.63], [3.68, 6.89, 26.87], [4.47, 8.5, 27.65], [2.15, 11.03, 27.62], [2.89, 8.76, 28.92], [5.58, 7.27, 28.93], [6.08, 15.55, 6.8], [3.75, 12.17, 6.8], [2.32, 13.86, 7.68], [4.71, 11.09, 7.91], [3.88, 15.36, 8.7], [5.96, 12.35, 8.7], [3.28, 12.42, 9.51], [1.36, 15.29, 9.51], [1.3, 0.0, 10.27], [4.92, 13.86, 10.6], [0.93, 11.91, 11.44], [3.7, 15.8, 11.44], [3.5, 13.03, 12.48], [1.14, 14.68, 12.48], [4.71, 11.08, 13.35], [2.32, 13.85, 13.65], [1.18, 12.54, 14.46], [3.45, 15.16, 14.46], [6.05, 15.16, 15.2], [3.78, 12.54, 15.2], [4.92, 13.85, 16.02], [2.52, 16.63, 16.32], [3.74, 14.68, 17.19], [6.09, 13.03, 17.19], [6.3, 15.8, 18.21], [3.53, 11.91, 18.21], [2.32, 13.85, 19.08], [4.71, 11.08, 19.38], [3.98, 15.32, 20.2], [5.85, 12.39, 20.2], [3.25, 12.39, 20.94], [1.39, 15.32, 20.94], [2.52, 16.63, 21.75], [4.92, 13.85, 22.06], [0.94, 11.91, 22.92], [3.7, 15.8, 22.92], [3.44, 13.0, 24.0], [6.24, 14.6, 24.0], [4.71, 11.09, 24.82], [2.28, 13.85, 25.18], [1.03, 12.56, 26.06], [3.22, 15.38, 25.74], [5.94, 15.08, 26.83], [3.58, 12.79, 26.71], [5.07, 13.52, 27.69], [2.4, 16.66, 27.58], [4.01, 14.81, 29.03], [1.49, 13.22, 29.03], [1.34, 16.27, 41.35], [4.32, 1.13, 39.19], [4.8, 16.24, 38.05], [1.34, 16.23, 36.9], [4.32, 1.1, 34.77], [1.36, 16.24, 32.62], [4.84, 16.25, 31.53], [4.43, 1.12, 30.36], [2.58, 1.15, 41.35], [1.6, 2.64, 39.19], [0.85, 1.12, 38.05], [2.58, 1.12, 36.9], [1.6, 2.61, 34.77], [2.6, 1.16, 32.62], [0.9, 1.13, 31.49], [1.65, 2.6, 30.21], [2.33, 4.17, 41.35], [1.35, 5.66, 39.19], [0.6, 4.15, 38.05], [2.33, 4.14, 36.9], [1.35, 5.63, 34.77], [2.33, 4.14, 32.57], [0.6, 4.17, 31.42], [1.21, 5.84, 30.45], [5.05, 2.66, 41.35], [4.07, 4.15, 39.19], [3.33, 2.63, 38.05], [5.06, 2.63, 36.9], [4.07, 4.12, 34.77], [5.07, 2.67, 32.59], [3.36, 2.65, 31.42], [4.0, 4.22, 30.31], [2.08, 7.2, 41.35], [1.1, 8.69, 39.19], [0.36, 7.17, 38.05], [2.09, 7.16, 36.9], [1.1, 8.65, 34.77], [2.09, 7.19, 32.64], [5.5, 7.27, 31.57], [1.16, 8.7, 30.24], [4.81, 5.69, 41.35], [3.82, 7.17, 39.19], [3.08, 5.66, 38.05], [4.81, 5.65, 36.9], [3.83, 7.14, 34.77], [4.77, 5.67, 32.64], [3.04, 5.71, 31.48], [3.83, 7.24, 30.29], [1.83, 10.22, 41.35], [0.85, 11.71, 39.19], [5.3, 10.19, 38.05], [1.84, 10.19, 36.9], [0.86, 11.68, 34.77], [1.82, 10.21, 32.61], [5.3, 10.2, 31.49], [0.8, 11.75, 30.38], [4.56, 8.71, 41.35], [3.57, 10.2, 39.19], [2.83, 8.68, 38.05], [4.56, 8.67, 36.9], [3.58, 10.16, 34.77], [4.56, 8.71, 32.64], [2.83, 8.72, 31.55], [3.61, 10.18, 30.35], [1.59, 13.24, 41.35], [5.79, 14.73, 39.19], [5.05, 13.21, 38.05], [1.59, 13.21, 36.9], [5.8, 14.7, 34.77], [1.58, 13.22, 32.65], [5.02, 13.25, 31.48], [5.75, 14.74, 30.31], [4.31, 11.73, 41.35], [3.32, 13.22, 39.19], [2.58, 11.7, 38.05], [4.31, 11.7, 36.9], [3.33, 13.19, 34.77], [4.29, 11.73, 32.62], [2.56, 11.72, 31.48], [3.23, 13.26, 30.29], [4.06, 14.75, 41.35], [3.07, 16.24, 39.19], [2.33, 14.73, 38.05], [4.06, 14.72, 36.9], [3.08, 16.21, 34.77], [4.07, 14.72, 32.65], [2.33, 14.72, 31.51], [3.17, 16.17, 30.42]], "largest_force_eV_per_A": 0.089}, "run_times": ["structure search with the learned potential PET-MAD and D3 (232 atoms): 379 s on 16 vCPUs (Intel Xeon).", "r²SCAN+rVV10 potentials and edges of a bulk crystal in our DFT code (12 atoms): 7 s on 16 vCPUs (AMD EPYC).", "HSE06 band edges of a bulk crystal in our DFT code (12 atoms): 18 s on 16 vCPUs (Intel Xeon).", "r²SCAN+rVV10 relaxation of a slab in our DFT code, 3 runs (88 to 232 atoms): 179 to 3,505 s each on 16 vCPUs (Intel Xeon).", "r²SCAN+rVV10 single point of a slab in our DFT code (232 atoms): 243 s on 60 vCPUs (Intel Xeon).", "r²SCAN+rVV10 single point of a slab in our DFT code, 2 runs (88 to 144 atoms): 72 to 113 s each on 16 vCPUs (AMD EPYC, Intel Xeon)."]}